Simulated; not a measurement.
{"property": "how strain changes a point defect's energies", "host": "crystalline InGaZnO4 with Ga and Zn ordered", "formula": "InGaZnO4", "defect": "Ga on a site of Zn paired with N on a site of O", "symbol": "Ga_Zn–N_O", "method": "Plane-wave PAW DFT, in a supercell of 168 sites with one k-point away from Γ, Gaussian smearing of 0.01 eV and no symmetry, at 0 K and without vibrations, dispersion or spin–orbit coupling. Each charge starts from its own lowest site, structure and spin, which a search of many sites, rebonded shapes and random moves had found in r²SCAN and HSE06, without strain and with an older build. HSE06 relaxed the atoms to 0.005 eV/Å without strain, and to 0.01 at each strain of the series. DD-r²SCAN and r²SCAN each moved the atoms again, without strain. Each method has its own lattice and elastic constants, and its cutoff's middle is 510 eV in HSE06, 570 eV in DD-r²SCAN and 570 eV in r²SCAN. DD-r²SCAN is a dielectric-dependent global hybrid on r²SCAN, whose 24.7% of exact exchange is the inverse of r²SCAN's optical permittivity. Each relaxed cell was searched for lower electronic states, with an open shell's net spin held. A strained one starts from the unstrained structure and magnetic order, so another form may come lower under strain. Dipoles come from the stress less the perfect supercell's, averaged over the defect's own symmetry. Charged formation energies have Kumagai and Oba's correction, with r²SCAN's static permittivity and its slope in the strain. Their dipoles take the band edge's own slope, in place of the program's estimated offset.", "known_error": "Against measurements, and as a share of their mean size, HSE06 missed the volumes of 12 dopants in Si, Ge, GaAs and diamond by 20% on average, the pressure shifts of 16 levels in Si, Ge, GaAs and InP by 19%, and the traceless dipoles of 6 defects in Si and diamond by 26%, with every clear sign right. Most of those levels' shifts are largely the band's own. No other host was checked, and so no oxide or nitride.", "definitions": "Strain and stress are positive in tension. The conventional cell's a lies along x and its b in the plane of x and y, and tensors are listed as xx, yy, zz, yz, xz and xy. The elastic dipole is minus the formation energy's slope in the strain, with the atoms' chemical potentials fixed. The relaxation volume is that energy's slope in the pressure, where 1 Å³ is 6.24 meV/GPa. It's the crystal's change of volume at a fixed number of sites. An atom's listed neighbours are only its nearest, and may leave out bonds that are over about a tenth longer. A charged defect's values depend on where its electrons go, and have the Fermi level tied to the valence band's top unless they name the conduction band. Where a strain splits either edge, dipoles and slopes take its mean, while the series takes the highest valence state and the lowest conduction one. Under biaxial strain the crystal is a film on the named plane with a free face, and under uniaxial stress a bar along the named direction with free sides, both by linear elasticity. The values hold only for the printed form and its copies under the host's symmetry. Any form on an unlike site or along an unlike bond wasn't strained, though it can lie close in energy and have slopes of the other sign.", "notes": ["By the search it can also take the charge +4, at which it wasn't strained.", "All the methods share a supercell and k-point that needn't have the host's symmetry. Where an unpaired electron has nearly equal orbitals to choose from, that can pick one or turn the dipole."], "host_crystal": {"space_group": "P2/m", "a_b_c_Å": {"HSE06": [5.751, 3.292, 8.862], "DD-r²SCAN": [5.718, 3.272, 8.774], "r²SCAN": [5.758, 3.296, 8.828]}, "β_in_HSE06_degrees": 103.1, "volume_per_atom_Å3": {"HSE06": 11.67, "DD-r²SCAN": 11.42, "r²SCAN": 11.65}, "bulk_modulus_GPa": {"HSE06": 171, "DD-r²SCAN": 189, "r²SCAN": 176}, "elastic_constants_in_HSE06_GPa": {"C11": 278, "C12": 146, "C13": 133, "C15": 8, "C22": 283, "C23": 132, "C25": -10, "C33": 206, "C35": 2, "C44": 73, "C46": -11, "C55": 71, "C66": 66}, "band_gap_eV": {"HSE06": 3.03, "DD-r²SCAN": 4.2, "r²SCAN": 1.79}, "gap_under_pressure_meV_per_GPa": {"HSE06": 23.1, "DD-r²SCAN": 23.0, "r²SCAN": 19.7}, "dipole_to_add_per_unit_charge_for_the_conduction_band_in_HSE06_eV": [6.1, 8.3, 1.0, 0.0, 0.0, 0.0]}, "states": [{"charge": 1, "net_spin_μB": 1, "structure_in_HSE06": {"point_group_within_0.04_Å": "m", "in_words": "One N has 3 Ga at 1.93 to 1.96 Å, and lies on a site of O, which in the perfect crystal has 4 neighbours at a mean 2.04 Å. One Ga has 3 O at 1.86 to 1.91 Å and 1 N at 1.93 Å, and lies on a site of Zn, which in the perfect crystal has 5 neighbours at a mean 2.06 Å. The largest moments, in μB, are 0.75 on N.", "nearest_atoms_Å": ["N 0.95 0.00 0.10", "Ga -0.96 0.00 -0.11", "O -1.91 -1.57 0.19", "O -1.91 1.57 0.19", "O -0.88 0.00 -2.02", "Ga 1.96 -1.68 -0.02", "Ga 1.96 1.68 -0.02"]}, "Bader_charges_and_volumes_in_HSE06": "N -1.21 e and 14.0 Å³; Ga +1.94 e and 8.2 Å³; the perfect host's Ga +1.99 e and 8.0 Å³; the perfect host's In +1.98 e and 11.6 Å³; the perfect host's O -1.33 e and 13.1 Å³; the perfect host's Zn +1.35 e and 9.8 Å³", "elastic_dipole_eV": {"HSE06": [-0.3, -1.2, 6.5, 0.0, 0.7, 0.0], "DD-r²SCAN": [-0.1, -1.0, 7.2, 0.0, 0.6, 0.0], "r²SCAN": [0.2, -0.5, 6.4, 0.0, 0.3, 0.0]}, "relaxation_volume_Å3": {"HSE06": 2.9, "DD-r²SCAN": 2.8, "r²SCAN": 2.7}, "relaxation_volume_with_the_Fermi_level_at_the_conduction_band_Å3": {"HSE06": 6.6, "DD-r²SCAN": 6.4, "r²SCAN": 5.8}, "slopes_of_the_formation_energy": {"meV_per_%_of_biaxial_strain": {"(0 0 1)": {"HSE06": 98, "DD-r²SCAN": 99, "r²SCAN": 83}}, "meV_per_%_of_strain_under_uniaxial_stress": {"[1 0 0]": {"HSE06": 29, "DD-r²SCAN": 28, "r²SCAN": 23}}}}, {"charge": 0, "net_spin_μB": 0, "structure_in_HSE06": {"point_group_within_0.1_Å": "m", "in_words": "One N has 3 Ga at 1.89 to 2.00 Å and 1 Zn at 1.97 Å, and lies 0.22 Å from a site of O, which in the perfect crystal has 4 neighbours at a mean 2.04 Å. One Ga has 4 O at 1.89 to 2.02 Å and 1 N at 2.00 Å, and lies on a site of Zn, which in the perfect crystal has 5 neighbours at a mean 2.06 Å. The host's other largest moves are O by 0.31 Å and O by 0.31 Å.", "nearest_atoms_Å": ["Ga 0.03 0.00 -0.99", "N -0.03 0.00 1.01", "O -0.95 -1.62 -1.04", "O -0.95 1.62 -1.04", "Ga -0.91 1.59 1.55", "Ga -0.91 -1.59 1.54", "O 1.98 0.00 -0.99", "Zn 1.86 0.00 1.56", "O 0.11 0.00 -3.01"]}, "Bader_charges_and_volumes_in_HSE06": "N -1.64 e and 14.1 Å³; Ga +1.96 e and 8.0 Å³", "elastic_dipole_eV": {"HSE06": [-1.7, -1.9, -0.2, 0.0, 1.2, 0.0], "DD-r²SCAN": [-1.7, -2.0, 0.3, 0.0, 1.3, 0.0], "r²SCAN": [-1.5, -1.8, 0.5, 0.0, 1.2, 0.0]}, "relaxation_volume_Å3": {"HSE06": -0.9, "DD-r²SCAN": -0.7, "r²SCAN": -0.6}, "slopes_of_the_formation_energy": {"meV_per_%_of_biaxial_strain": {"(0 0 1)": {"HSE06": 33, "DD-r²SCAN": 40, "r²SCAN": 38}}, "meV_per_%_of_strain_under_uniaxial_stress": {"[1 0 0]": {"HSE06": 12, "DD-r²SCAN": 14, "r²SCAN": 13}}}}], "levels": [{"transition": "(+1/0)", "notes": ["These charges' lowest forms are different centres, on unlike sites, along unlike axes or with their parts exchanged. So this level and its shifts hold only if the defect can move from one to the other."], "above_the_valence_band_eV": {"HSE06": 1.43, "DD-r²SCAN": 2.07, "r²SCAN": 0.56}, "growth_of_its_distance_from_the_valence_band_meV_per_GPa": {"HSE06": -23, "DD-r²SCAN": -21, "r²SCAN": -21}, "growth_of_its_distance_from_the_conduction_band_meV_per_GPa": {"HSE06": 47, "DD-r²SCAN": 44, "r²SCAN": 40}}], "agreement_of_the_methods": "Each of the defect's volumes and slopes has 3 methods. Of the 9 that aren't close to zero, they agree on every sign, and their range is a median 13% of the largest size. They agree on the order of the charges' volumes.", "series_in_HSE06": {"hydrostatic_pressure": {"volume_change_%": [-1.5, 0.0, 1.5], "pressure_GPa": [2.68, 0.0, -2.45], "band_gap_eV": [3.092, 3.032, 2.974], "charge_+1": {"change_in_formation_energy_meV": [46, 0, -46], "the_same_at_the_conduction_band_meV": [106, 0, -105], "mean_distance_from_N_to_its_3_nearest_Ga_Å": [1.939, 1.948, 1.958], "mean_distance_from_Ga_to_its_3_nearest_O_Å": [1.871, 1.876, 1.879]}, "charge_0": {"change_in_formation_energy_meV": [-13, 0, 15], "mean_distance_from_N_to_its_3_nearest_Ga_Å": [1.921, 1.931, 1.942], "mean_distance_from_Ga_to_its_4_nearest_O_Å": [1.93, 1.94, 1.95]}, "(+1/0)_between_different_centres_above_the_valence_band_eV": [1.366, 1.425, 1.486]}, "biaxial_strain_on_(0 0 1)": {"strain_%": [-2.0, -1.0, 0.0, 1.0, 2.0], "stress_GPa": [-5.47, -2.64, 0.0, 2.47, 4.77], "volume_change_per_unit_strain": 0.71, "band_gap_eV": [3.303, 3.166, 3.032, 2.904, 2.783], "rise_of_the_valence_top_beyond_its_mean_slope_meV": [0, 0, 0, -1, -5], "charge_+1": {"change_in_formation_energy_meV": [-190, -98, 0, 95, 183], "the_same_at_the_conduction_band_meV": [80, 36, 0, -34, -66], "mean_distance_from_N_to_its_3_nearest_Ga_Å": [1.921, 1.935, 1.948, 1.962, 1.975], "mean_distance_from_Ga_to_its_3_nearest_O_Å": [1.855, 1.865, 1.876, 1.886, 1.896]}, "charge_0": {"change_in_formation_energy_meV": [-51, -30, 0, 36, 76], "mean_distance_from_N_to_its_3_nearest_Ga_Å": [1.924, 1.929, 1.931, 1.933, 1.935], "mean_distance_from_Ga_to_its_4_nearest_O_Å": [1.933, 1.935, 1.94, 1.946, 1.953]}, "(+1/0)_between_different_centres_above_the_valence_band_eV": [1.564, 1.493, 1.425, 1.367, 1.318]}, "uniaxial_stress_along_[1 0 0]": {"strain_%": [-1.0, 0.0, 1.0], "stress_GPa": [-1.73, 0.0, 1.7], "volume_change_per_unit_strain": 0.24, "band_gap_eV": [3.063, 3.032, 3.002], "charge_+1": {"change_in_formation_energy_meV": [-29, 0, 29], "the_same_at_the_conduction_band_meV": [2, 0, -1], "mean_distance_from_N_to_its_3_nearest_Ga_Å": [1.944, 1.948, 1.953], "mean_distance_from_Ga_to_its_3_nearest_O_Å": [1.872, 1.876, 1.879]}, "charge_0": {"change_in_formation_energy_meV": [-11, 0, 12], "mean_distance_from_N_to_its_3_nearest_Ga_Å": [1.931, 1.931, 1.931], "mean_distance_from_Ga_to_its_4_nearest_O_Å": [1.937, 1.94, 1.943]}, "(+1/0)_between_different_centres_above_the_valence_band_eV": [1.443, 1.425, 1.408]}}, "run_times": ["HSE06 relaxation and search for lower states of the perfect supercell, in the DFT code (168 atoms): 39 s on one H100.", "HSE06 relaxation and search for lower states, in the DFT code, 2 runs (168 atoms): 30 s each on one H200.", "HSE06 relaxations and searches for lower states under strain of the perfect supercell, in the DFT code, 3 runs (168 atoms): 62 to 110 s each on one H200.", "HSE06 relaxations and searches for lower states under strain, in the DFT code, 2 runs (168 atoms): 187 to 234 s each on one H200.", "DD-r²SCAN relaxation and search for lower states of the perfect supercell, in the DFT code (168 atoms): 48 s on one H200.", "DD-r²SCAN relaxation and search for lower states, in the DFT code, 2 runs (168 atoms): 40 to 46 s each on one H200.", "r²SCAN relaxation and search for lower states of the perfect supercell, in the DFT code (168 atoms): 88 s on 16 vCPUs (AMD EPYC).", "r²SCAN relaxation and search for lower states, in the DFT code, 2 runs (168 atoms): 115 to 192 s each on 16 vCPUs (AMD EPYC, Intel Xeon)."]}